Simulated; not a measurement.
{"series": "Wet etching by OH⁻ with N(CH₃)₄⁺, with 3 further water molecules: Si–OSiH₃, with OH or CH₃ on the centre", "what_changes": "the number of CH₃ groups on the centre", "about": "These values are gathered from the members' own records, and the series may have further members that aren't given here. A pair of members is compared in the methods that have both. The methods disagree on it if two put it in opposite orders, each by more than any stated margin, and it's otherwise too close to tell if one is within that margin. Signs are counted likewise. A percentage is null where the mean size is within the margin. Agreement between methods doesn't show that they're right.", "quantities": [{"quantity": "the free-energy barrier at 25 °C, in kJ/mol, as the largest rise from the separate reactants, their complex or an intermediate", "methods_and_checks": ["Each cluster is a free molecule, whose name gives the bond that breaks after a dash, or as atoms 1 and 2 of its SMILES, and one step's rate isn't a film's etch rate. The functionals' values are def2-TZVPD single points by PySCF 2.15.1, in SMD water unless another continuum is named, on B3LYP-D4's structures, which a learned potential proposed, and with B3LYP-D4's vibrations. Any CCSD(T) is Psi4 1.11's DLPNO, with MP2's correction to the basis limit and ωB97M-V's solvation. The separate reactants are the cluster alone, and the etchant with its waters, each at 1 mol/L but for water, which is pure. Every method's barrier is along the path whose top is the lowest found by ωB97M-V, though it may start from a minimum beside that path, and every method's highest free energy is on that same path, which needn't be the lowest by the other methods. These calculations missed their check against measurements. ωB97M-V's barriers are 13 kJ/mol (17%) off on average for molecules in water, and order 49 of 53 clearly different pairs rightly, but its differences are about as far off as the measured ones are large. Against films' etch rates it's 27 kJ/mol (30%) off for Si, Ge and their compounds, and 44 (54%) too low for metals' oxides. It orders only 24 of 35 clear pairs of films rightly, and wrongly makes nitride faster than silica in dilute HF, and Ge slower than Si in H₂O₂.", "Water's own path also runs in such a bath, so a barrier above water's doesn't mean that this etchant slows the step.", "The etchant's parts start together, and the cost of bringing them together from a dilute bath is left out."], "members": [{"member": "Si(OH)₃–OSiH₃", "note": "Associative. Its zero leaves out the coming together of C₄H₁₂N⁺ and OH⁻ from a dilute bath, whose free energy is +6 kJ/mol by ωB97M-V at 1 mol/L, from three waters round each.", "ωB97M-V": 52.5, "PBE0-D3(BJ)": 59.3, "r²SCAN-D4": 53.4, "LC-ωPBE-D3(BJ)": 57.4, "ωB97M-V in C-PCM": 50.9}, {"member": "Si(CH₃)(OH)₂–OSiH₃", "note": "Associative. Its zero leaves out the coming together of C₄H₁₂N⁺ and OH⁻ from a dilute bath, whose free energy is +6 kJ/mol by ωB97M-V at 1 mol/L, from three waters round each.", "ωB97M-V": 61.2, "PBE0-D3(BJ)": 65.8, "r²SCAN-D4": 62.6, "LC-ωPBE-D3(BJ)": 66.4, "ωB97M-V in C-PCM": 59.2}, {"member": "Si(CH₃)₂(OH)–OSiH₃", "note": "Associative. Its zero leaves out the coming together of C₄H₁₂N⁺ and OH⁻ from a dilute bath, whose free energy is +6 kJ/mol by ωB97M-V at 1 mol/L, from three waters round each.", "ωB97M-V": 62.1, "PBE0-D3(BJ)": 69.7, "r²SCAN-D4": 64.4, "LC-ωPBE-D3(BJ)": 68.0, "ωB97M-V in C-PCM": 58.3}, {"member": "Si(CH₃)₃–OSiH₃", "note": "Associative. Its zero leaves out the coming together of C₄H₁₂N⁺ and OH⁻ from a dilute bath, whose free energy is +6 kJ/mol by ωB97M-V at 1 mol/L, from three waters round each.", "ωB97M-V": 68.4, "PBE0-D3(BJ)": 74.0, "r²SCAN-D4": 71.5, "LC-ωPBE-D3(BJ)": 75.2, "ωB97M-V in C-PCM": 61.5}], "agreement": {"margin": 4.0, "all methods": {"on_each_member's_sign": {"agree": 4, "disagree": 0}, "on_each_pair's_order": {"agree": 3, "disagree": 0, "too_close_to_tell": 3}}, "PBE0-D3(BJ) against ωB97M-V": {"on_each_member's_sign": {"agree": 4, "disagree": 0}, "on_each_pair's_order": {"agree": 5, "disagree": 0, "too_close_to_tell": 1}, "mean_difference": 6.15, "mean_absolute_difference_as_percent_of_the_mean_size": 10.1, "mean_absolute_difference_in_changes_between_members_as_percent_of_their_mean_size": 21.0}, "r²SCAN-D4 against ωB97M-V": {"on_each_member's_sign": {"agree": 4, "disagree": 0}, "on_each_pair's_order": {"agree": 5, "disagree": 0, "too_close_to_tell": 1}, "mean_difference": 1.92, "mean_absolute_difference_as_percent_of_the_mean_size": 3.2, "mean_absolute_difference_in_changes_between_members_as_percent_of_their_mean_size": 15.4}, "LC-ωPBE-D3(BJ) against ωB97M-V": {"on_each_member's_sign": {"agree": 4, "disagree": 0}, "on_each_pair's_order": {"agree": 5, "disagree": 0, "too_close_to_tell": 1}, "mean_difference": 5.7, "mean_absolute_difference_as_percent_of_the_mean_size": 9.3, "mean_absolute_difference_in_changes_between_members_as_percent_of_their_mean_size": 13.2}, "ωB97M-V in C-PCM against ωB97M-V": {"on_each_member's_sign": {"agree": 4, "disagree": 0}, "on_each_pair's_order": {"agree": 3, "disagree": 0, "too_close_to_tell": 3}, "mean_difference": -3.58, "mean_absolute_difference_as_percent_of_the_mean_size": 5.9, "mean_absolute_difference_in_changes_between_members_as_percent_of_their_mean_size": 36.4}}}, {"quantity": "the path's highest free energy above the separate reactants at 25 °C, in kJ/mol", "methods_and_checks": ["Each cluster is a free molecule, whose name gives the bond that breaks after a dash, or as atoms 1 and 2 of its SMILES, and one step's rate isn't a film's etch rate. The functionals' values are def2-TZVPD single points by PySCF 2.15.1, in SMD water unless another continuum is named, on B3LYP-D4's structures, which a learned potential proposed, and with B3LYP-D4's vibrations. Any CCSD(T) is Psi4 1.11's DLPNO, with MP2's correction to the basis limit and ωB97M-V's solvation. The separate reactants are the cluster alone, and the etchant with its waters, each at 1 mol/L but for water, which is pure. Every method's barrier is along the path whose top is the lowest found by ωB97M-V, though it may start from a minimum beside that path, and every method's highest free energy is on that same path, which needn't be the lowest by the other methods. These calculations missed their check against measurements. ωB97M-V's barriers are 13 kJ/mol (17%) off on average for molecules in water, and order 49 of 53 clearly different pairs rightly, but its differences are about as far off as the measured ones are large. Against films' etch rates it's 27 kJ/mol (30%) off for Si, Ge and their compounds, and 44 (54%) too low for metals' oxides. It orders only 24 of 35 clear pairs of films rightly, and wrongly makes nitride faster than silica in dilute HF, and Ge slower than Si in H₂O₂.", "Water's own path also runs in such a bath, so a barrier above water's doesn't mean that this etchant slows the step.", "The etchant's parts start together, and the cost of bringing them together from a dilute bath is left out."], "members": [{"member": "Si(OH)₃–OSiH₃", "ωB97M-V": 29.8, "PBE0-D3(BJ)": 34.1, "r²SCAN-D4": 26.6, "LC-ωPBE-D3(BJ)": 37.7, "ωB97M-V in C-PCM": 21.4}, {"member": "Si(CH₃)(OH)₂–OSiH₃", "ωB97M-V": 42.3, "PBE0-D3(BJ)": 46.5, "r²SCAN-D4": 41.1, "LC-ωPBE-D3(BJ)": 50.0}, {"member": "Si(CH₃)₂(OH)–OSiH₃", "ωB97M-V": 51.9, "PBE0-D3(BJ)": 58.4, "r²SCAN-D4": 52.9, "LC-ωPBE-D3(BJ)": 59.8, "ωB97M-V in C-PCM": 45.1}, {"member": "Si(CH₃)₃–OSiH₃", "ωB97M-V": 68.4, "PBE0-D3(BJ)": 74.0, "r²SCAN-D4": 71.5, "LC-ωPBE-D3(BJ)": 75.2, "ωB97M-V in C-PCM": 61.5}]}]}